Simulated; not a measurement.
{"film": "amorphous In–Ga oxide (In:Ga = 2:1)", "defect": "an oxygen vacancy", "series": "Oxygen vacancies in amorphous In–Ga oxide (In:Ga = 2:1), from site to site", "method": "Plane-wave PAW DFT in our DFT code, at the one k-point (¼, ¼, ¼) and at the film's own fixed lattice. r²SCAN found the structures, with the middle of a smooth cutoff at 330 eV in the searches and then at 540 eV. HSE06, DD-PBE0 and HISS are single points at those structures, at 510 eV. DD-PBE0 has 1/ε∞ = 0.259 of exact exchange, by the film's calculated ε∞, and HISS is a double range-separated hybrid. An even number of electrons was relaxed without spin, and then tested for a lower magnetic state in r²SCAN, but in the hybrids only at saddles with a narrow gap. \"HSE06, relaxed\" is no single point, but has each structure converged again in HSE06. At each charge DFT relaxed starting structures about the site, and for a full shell that stayed there a learned potential proposed more. The lowest form at the site was taken, which needn't be the lowest in the cell. Where hops were searched, it then settled, step by step, into any lower minimum that it reaches with its electrons kept, either over less than 0.2 eV or, if that minimum is no hop away, by a way no higher than its lowest hop. Values are for the settled form unless they say otherwise. A vacancy lies at that O site of the perfect film which is left over when all O are matched to those by the least movement, so it can move while trapped electrons stay on some of the same metals. An ionised one often settles at another site, and its main level then includes that move. Annealing, which wasn't done, would let an ionised one find lower sites and the glass close up further about it, and so raise its levels. A hop moves an O or H by over 1.5 Å to another site, or changes what an H is bonded to. It keeps any trapped electrons at every minimum and saddle on its way, and in r²SCAN has a barrier back of at least 0.15 eV. Its barrier is r²SCAN's highest saddle over the start, with no zero-point energy or correction for images. Where it has several, those within 0.1 eV of that one were tested too, and some lower ones, as where its prefactor is large. Its rate adds the waiting time over any of them that lengthens the wait by a quarter or more in some method. An untested one may still be the slowest. A rate is along that one way, and counts no time in any minimum but the start. A hop's end may fall further. A single hop may be undone, so these aren't the activation energies of diffusion. Climbing-image nudged elastic bands (NEBs) ran towards the likeliest neighbouring minima. A saddle was sought at each hump, and any that converged was relaxed down both sides, until saddles, or NEBs with no hump, joined the two ends, or a few rounds had run. The lowest hops found are given, with each sort of end in turn. Rates are from harmonic transition-state theory with quantum modes and no thermal expansion, times Skodje and Truhlar's tunnelling factor for a parabolic barrier. A prefactor is one saddle's rate divided by exp(−barrier/kT), so it includes the zero-point energy, which the barrier leaves out. Every method's rate has r²SCAN's prefactor, in which any other mode within 15 cm⁻¹ of zero counts as 15. The modes are the whole cell's, at the lower cutoff. Structures and charges are r²SCAN's. In, Ga and Zn count as bonded to O within 2.65, 2.35 and 2.5 Å, and to H within 2.45, 2.2 and 2.25. A bond to O is broken or made if it passes that by 0.15 Å on both sides. Coordinates are in Å from the O, the vacant site, the H or the middle of two H.", "film's_making": "The film is modelled by 8 cubic, periodic and stoichiometric cells of 180 atoms, with no surface and no hydrogen of their own. A learned potential cooled each from a melt, at 10 K/ps from 1,900 to 700 K, at no pressure. r²SCAN relaxed the cells to zero pressure, though a cube keeps a shear stress of about 1 GPa, and aged them: it put a vacancy (neutral, and +2) or a proton at each O, or a hydride beside each metal atom, relaxed, undid that and relaxed again, and kept any form that was over 0.04 eV lower with no O–O or metal–metal bond. A wider search can still find lower ones. A sputtered or ALD film isn't made so, and its structure may differ.", "known_errors": "At 34 sites r²SCAN's search was repeated with twice the effort and another seed. Of their 50 lowest barriers, 37 stayed within 0.05 eV. The rest moved by a median of 24%, and three several-fold, mostly as the defect began in another form. At the full cutoff and with opposite finite differences, 12 hops' r²SCAN prefactors moved by 0.08 of a decade (root mean square; 20%), but the harmonic approximation itself wasn't tested. Converged again in cells eight times as large, in r²SCAN at the lower cutoff, 61 barriers moved by 0.10 eV (root mean square; 12% of their mean), and most where the defect rearranges the film widely. Nine more had saddles whose filled level lay over r²SCAN's conduction edge or within 0.3 eV of it, and at least four of those ionised. Even with their electrons kept at the defect, the nine fell by 25% on average (17% in HSE06 at those structures), and two by over 75%. At the same structures, 31 r²SCAN barriers differed in VASP by 0.05 eV (root mean square; 6%). Against the RPA at the same structures, 36 barriers of defects with H were on average 12% lower in r²SCAN, and 7 to 8% in HSE06 and DD-PBE0, while HISS's scattered by 12%. For 24 of bare vacancies, the root mean square difference was 5% in HSE06 and DD-PBE0, 10% in r²SCAN and 14% in HISS. ", "lab_check": "We found no measured barrier or rate that is known to be this defect's, so these values are unchecked. Models of films' anneals and transistors' drift that were built on like calculations have missed their tests against measurements.", "cell": {"atoms": "In48 Ga24 O108", "side_Å": 13.19, "film's_density_g/cm³": 6.44}, "site": "cell 3, site 146 (In4), an O that was chosen at random, apart from its cell's others", "charges": [{"charge": "+2", "start": {"vacant_O_site_in_the_perfect_film": {"its_metals_(and_how_many_O_each_has)": "In at 2.13 Å (6 O), In at 2.17 Å (6 O), In at 2.19 Å (6 O), In at 2.27 Å (6 O)", "Bader_charge_e": -1.27, "electron's_potential_energy_over_the_mean_at_O_eV": 0.05}}, "search": "14 relaxations at neighbouring places, 33 NEBs and 35 saddles", "hops": [{"hop": "the vacancy moves", "saddles_on_the_way": 1, "at_the_highest": "a rearrangement on the way", "film's_change": {"furthest_move": "O by 2.35 Å", "move_over_0.5_Å": "6 O, 2 Ga and 3 In", "bonds_broken": "4 In–O and 5 Ga–O", "bonds_made": "8 In–O and 2 Ga–O"}, "saddle": {"its_unstable_mode_moves_most": "Ga", "moving_O's_metals": "Ga at 2.10 Å (5 O), In at 2.12 Å (5 O), Ga at 2.30 Å (5 O), In at 2.32 Å (5 O)", "atoms_within_3.5_Å_of_the_moving_O_xyz": "O 0.00 0.00 0.00; Ga -1.25 -0.72 1.53; In -0.14 1.61 -1.37; Ga -1.68 -1.09 -1.14; In 2.12 -0.75 -0.57; O -1.46 -2.18 0.39; O -1.55 0.34 -2.28; O 0.92 -2.23 -1.39; O -2.71 0.36 1.14; O -0.22 -0.17 2.99; O 2.98 1.12 -0.81; O -1.42 2.98 -0.49; O 2.78 -1.25 1.46; O 1.22 3.12 -0.77; In 0.20 -3.48 0.09", "imaginary_wavenumber_cm⁻¹": 67}, "end": {"metals_about_the_emptied_site": "In2Ga"}, "end_over_the_start_eV": {"r²SCAN": -0.9, "HSE06": -1.11, "DD-PBE0": -1.13, "HISS": -1.51, "HSE06, relaxed": -1.11}, "barrier_eV": {"r²SCAN": 0.29, "HSE06": 0.41, "DD-PBE0": 0.42, "HISS": 0.57, "HSE06, relaxed": 0.42}, "barrier's_range_across_methods": {"eV": 0.27, "percent_of_their_mean": 65}, "zero-point_change_eV": -0.07, "rates": {"100 °C": {"prefactor_THz": 110.0, "log10_of_the_rate_per_second": {"r²SCAN": 10.1, "HSE06": 8.5, "DD-PBE0": 8.4, "HISS": 6.4, "HSE06, relaxed": 8.4}, "range_in_decades": 3.7}, "250 °C": {"prefactor_THz": 89.0, "log10_of_the_rate_per_second": {"r²SCAN": 11.1, "HSE06": 10.0, "DD-PBE0": 9.9, "HISS": 8.5, "HSE06, relaxed": 9.9}, "range_in_decades": 2.6}, "400 °C": {"prefactor_THz": 81.0, "log10_of_the_rate_per_second": {"r²SCAN": 11.7, "HSE06": 10.8, "DD-PBE0": 10.8, "HISS": 9.7, "HSE06, relaxed": 10.8}, "range_in_decades": 2.0}}}, {"hop": "the vacancy moves", "saddles_on_the_way": 2, "film's_change": {"furthest_move": "O by 2.08 Å", "move_over_0.5_Å": "3 O, 2 Ga and 2 In", "bonds_broken": "3 In–O and 4 Ga–O", "bonds_made": "5 In–O and 2 Ga–O"}, "saddle": {"its_unstable_mode_moves_most": "O", "moving_O's_metals": "In at 2.04 Å (6 O), In at 2.04 Å (5 O)", "atoms_within_3.5_Å_of_the_moving_O_xyz": "O 0.00 0.00 0.00; In -0.46 1.21 1.58; In -0.27 -2.02 0.13; O 1.09 -1.65 -1.61; In 0.14 0.06 -2.65; In 2.66 -0.71 -0.47; O 0.35 2.88 0.11; O 1.42 1.57 -2.17; O -2.73 0.98 1.02; O -2.26 -2.22 -0.56; O -0.92 -2.24 2.19; O 1.69 0.81 2.72; O 3.08 1.27 0.14; In -3.29 -0.31 -0.78", "imaginary_wavenumber_cm⁻¹": 100}, "end": {"metals_about_the_emptied_site": "In4"}, "end_over_the_start_eV": {"r²SCAN": -0.07, "HSE06": -0.17, "DD-PBE0": -0.18, "HISS": -0.38, "HSE06, relaxed": -0.17}, "barrier_eV": {"r²SCAN": 0.46, "HSE06": 0.47, "DD-PBE0": 0.47, "HISS": 0.47, "HSE06, relaxed": 0.45}, "barrier's_range_across_methods": {"eV": 0.02, "percent_of_their_mean": 4}, "zero-point_change_eV": -0.02, "other_saddles_that_slow_it": [{"over_r²SCAN's_highest_eV": {"r²SCAN": -0.17, "HSE06": -0.06, "DD-PBE0": -0.05, "HISS": 0.1}, "imaginary_wavenumber_cm⁻¹": 67, "zero-point_change_eV": -0.07, "prefactor_THz": {"100 °C": 110.0, "250 °C": 89.0, "400 °C": 81.0}}], "rates": {"100 °C": {"prefactor_THz": 90.0, "log10_of_the_rate_per_second": {"r²SCAN": 7.7, "HSE06": 7.5, "DD-PBE0": 7.5, "HISS": 6.4, "HSE06, relaxed": 7.8}, "range_in_decades": 1.4}, "250 °C": {"prefactor_THz": 95.0, "log10_of_the_rate_per_second": {"r²SCAN": 9.5, "HSE06": 9.3, "DD-PBE0": 9.3, "HISS": 8.5, "HSE06, relaxed": 9.5}, "range_in_decades": 1.1}, "400 °C": {"prefactor_THz": 97.0, "log10_of_the_rate_per_second": {"r²SCAN": 10.5, "HSE06": 10.3, "DD-PBE0": 10.3, "HISS": 9.6, "HSE06, relaxed": 10.4}, "range_in_decades": 0.9}}, "notes": ["Its rates count the other saddle given too, while the barrier and the prefactor beside them are those of r²SCAN's highest alone. A height over it is from single points at both saddles, as the search left them, with spin tested only at a narrow gap. Relaxed HSE06 takes HSE06's."]}, {"hop": "the vacancy moves", "saddles_on_the_way": 2, "film's_change": {"furthest_move": "O by 2.40 Å", "move_over_0.5_Å": "6 O, 3 Ga and 2 In", "bonds_broken": "2 In–O and 5 Ga–O", "bonds_made": "4 In–O and 3 Ga–O"}, "saddle": {"its_unstable_mode_moves_most": "O", "moving_O's_metals": "In at 2.10 Å (5 O), In at 2.24 Å (5 O), In at 2.32 Å (6 O)", "atoms_within_3.5_Å_of_the_moving_O_xyz": "O 0.00 0.00 0.00; In 0.19 -0.73 -1.96; In 1.78 0.16 1.36; In -0.21 2.26 -0.47; Ga -2.09 -0.28 1.05; O -1.32 1.56 1.42; O -0.46 1.26 -2.55; O 1.80 -1.89 1.34; O 1.00 -2.54 -1.35; Ga 0.63 -2.98 0.49; O 2.21 2.10 0.68; O -1.81 -1.16 -2.52; O -2.61 -2.05 0.28; O -2.39 2.34 -0.85; O 1.14 1.38 3.00", "imaginary_wavenumber_cm⁻¹": 132}, "end": {"metals_about_the_emptied_site": "InGa2"}, "end_over_the_start_eV": {"r²SCAN": -0.09, "HSE06": -0.13, "DD-PBE0": -0.14, "HISS": -0.24, "HSE06, relaxed": -0.15}, "barrier_eV": {"r²SCAN": 0.77, "HSE06": 0.81, "DD-PBE0": 0.82, "HISS": 0.86, "HSE06, relaxed": 0.82}, "barrier's_range_across_methods": {"eV": 0.08, "percent_of_their_mean": 10}, "zero-point_change_eV": -0.02, "rates": {"100 °C": {"prefactor_THz": 22.0, "log10_of_the_rate_per_second": {"r²SCAN": 2.9, "HSE06": 2.3, "DD-PBE0": 2.3, "HISS": 1.8, "HSE06, relaxed": 2.3}, "range_in_decades": 1.1}, "250 °C": {"prefactor_THz": 21.0, "log10_of_the_rate_per_second": {"r²SCAN": 5.9, "HSE06": 5.5, "DD-PBE0": 5.4, "HISS": 5.1, "HSE06, relaxed": 5.4}, "range_in_decades": 0.8}, "400 °C": {"prefactor_THz": 21.0, "log10_of_the_rate_per_second": {"r²SCAN": 7.5, "HSE06": 7.2, "DD-PBE0": 7.2, "HISS": 6.9, "HSE06, relaxed": 7.2}, "range_in_decades": 0.6}}}]}, {"charge": "0", "start": {"vacant_O_site_in_the_perfect_film": {"its_metals_(and_how_many_O_each_has)": "In at 2.13 Å (6 O), In at 2.17 Å (6 O), In at 2.19 Å (6 O), In at 2.27 Å (6 O)", "Bader_charge_e": -1.27, "electron's_potential_energy_over_the_mean_at_O_eV": 0.05}, "trapped_electrons": {"of_the_highest_filled_level": "In with 4 O has 19% (and gains 0.68 e), In with 5 O has 12% (and gains 0.35 e)", "closest_of_those_metals": "In–In at 2.97 Å, against 3.50 in the perfect film"}}, "search": "15 relaxations at neighbouring places, 11 NEBs and 13 saddles", "ionising": "It can give electrons to the conduction band. In r²SCAN the lowest such way found has its top 0.19 eV over the start. That is only an upper bound, and has no rate, since the band lies well over its true edge at this k-point.", "hops": "None with a converged saddle and its electrons trapped all the way was found within about 3.5 eV, which doesn't show that there is none."}], "note_on_the_runs": "A run of rough relaxations has up to four, with the time of all and the steps of the longest.", "run_times": ["rough r²SCAN relaxations of a search, in our DFT code, 8 runs (179 atoms): 414 to 1,191 s each on 4 vCPUs (AMD EPYC, Intel Xeon).", "rough r²SCAN bands, with their saddles and descents, in our DFT code, 24 runs (179 atoms): 242 to 6,218 s each on 8 vCPUs (AMD EPYC, Intel Xeon).", "rough r²SCAN bands, with their saddles and descents, in our DFT code, 20 runs (179 atoms): 221 to 2,781 s each on 4 vCPUs (AMD EPYC, Intel Xeon).", "r²SCAN saddle search and single point, in our DFT code, 4 runs (179 atoms): 271 to 1,009 s each on 8 vCPUs (AMD EPYC, Intel Xeon).", "single points in HSE06, DD-PBE0, HISS, with the search for lower states, in our DFT code, 6 runs (179 atoms): 43 to 63 s each on one H100.", "HSE06 saddle search and single point, in our DFT code, 3 runs (179 atoms): 40 to 55 s each on one H100.", "r²SCAN relaxation and single point, in our DFT code, 3 runs (179 atoms): 183 to 504 s each on 8 vCPUs (AMD EPYC, Intel Xeon).", "HSE06 relaxation and single point, in our DFT code, 3 runs (179 atoms): 22 to 25 s each on one H100.", "the whole cell's rough r²SCAN force constants, by finite differences, in our DFT code, 4 runs (179 atoms): 228 to 283 s each on one H100.", "single points in r²SCAN, HSE06, DD-PBE0, HISS, with the search for lower states, in our DFT code, 2 runs (179 atoms): 43 to 51 s each on one H100."]}